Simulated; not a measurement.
{"formula": "Nb3Pt4Al2", "space_group": "C2/m", "property": "plasma frequency and Fermi velocity", "method": {"name": "r²SCAN", "program": "The DFT code and BoltzTraP2 26.3.1", "known_error": "In our tests on 28 metals, its plasma frequencies missed the measured ones by 13% in the median and were mostly too high, most of all in the magnets Fe and FeSn, at 1.7 and 2.6 times the measured."}, "notes": ["BoltzTraP2 interpolated the bands from 414 irreducible k-points. The sums over the Fermi surface are at 300 K, without spin–orbit coupling. The plasma frequency is Drude's, unscreened. All electrons are taken to have one mean free path λ, which isn't calculated. Correlations that make electrons heavier are left out."], "values": {"plasma_frequency_eV": 4.25, "rms_fermi_velocity_1e5_m_per_s": 5.6, "resistivity_times_mean_free_path_1e-16_ohm_m2": 16.3, "lowest_plasma_frequency_eV": 2.61, "highest_plasma_frequency_eV": 6.34, "resistivity_times_mean_free_path_along_best_axis_1e-16_ohm_m2": 8.06, "resistivity_times_mean_free_path_along_worst_axis_1e-16_ohm_m2": 34.9}, "structure": {"cell": {"a": 9.424, "b": 4.514, "c": 8.221, "beta": 126.22}, "sites": [["Nb", "2a", 0, 0, 0], ["Nb", "4i", 0.3346, 0, 0.3249], ["Pt", "4i", 0.0677, 0, 0.394], ["Pt", "4i", 0.2895, 0, 0.9463], ["Al", "4i", 0.3873, 0, 0.7191]], "relaxed_in": "r²SCAN", "starting_structure": "a guess, made by putting other elements into another crystal's structure, and relaxing or resizing it with learned potentials"}, "ground_state": {"method": "r²SCAN", "program": "dft", "energy_above_hull_meV_per_atom": 0, "magnetic_order": "none"}, "notes_on_the_results": {"notes": ["The plasma frequency is 6.34 eV at 18° from the normal to the bc plane, 2.66 at 18° from c and 2.61 along b, with a root mean square of 4.25. On their own k-mesh, these sums have 0.35 states per eV and atom at the Fermi level.", "The resistivity times λ is 8.06 × 10⁻¹⁶ Ω m² at 18° from the normal to the bc plane, 32.3 at 18° from c and 34.9 along b, with a harmonic mean of 16.3."]}, "run_times": {"this_property": ["r²SCAN single point with band energies, 3 runs (9 atoms, 324 k-points): from 9 s (bands at 143 k-points) to 16 s (bands at 414 k-points) on 16 vCPUs (AMD EPYC), summing to 38 s.", "BoltzTraP2, band interpolation and Boltzmann transport, 2 runs (9 atoms, 5 bands): 5 s (143 irreducible k-points) and 6 s (414 irreducible k-points) on 4 vCPUs (Intel Xeon).", "Together these used 11 vCPU-minutes."]}}